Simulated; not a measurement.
{"property": "energy of slip along a plane", "host": "Si", "host_structure": "diamond-cubic", "slip": "slip by 1/6[1 1 -2] on (1 1 1), in the glide set", "condition": "10×10²⁰ free electrons per cm³", "series": ["The slip by 1/6[1 1 -2] on (1 1 1), in the glide set in diamond-cubic Si, by free carriers"], "definition": "It's the generalised stacking-fault energy: the excess over the perfect crystal, for each unit of area, as the crystal above a plane slips on that below. Its highest value is the unstable fault energy, and isn't a dislocation's Peierls barrier. On the straight path the atoms and the cell relax only along the normal. No atom relaxes along the vector, and the plane keeps its smallest cell, so a lower route may exist. The carriers have a uniform background of opposite charge in place of dopants, in the neutral crystal's lattice. The smearing weakens their binding, and a deep level can draw only on the carriers of this short cell.", "method": "r²SCAN, with plane waves and PAW, in a leaning periodic cell of 14 atoms with no vacuum, and one slip plane in its 22 Å. The learned potential PET-MAD mapped 99 shifts, up to 0.8 Å to either side of the straight path, in the unstrained neutral crystal. It found no route over 4% lower, and r²SCAN's top fell by under 2% when it was shaken and freed sideways. The plane waves faded out smoothly about a cutoff of 300 eV, with Gaussian smearing of 0.1 eV, and energies are taken to zero width. It was relaxed on 10×10×1 (generalised) k-points, and its energy is on 21×21×2 (generalised). The DFT code's search for lower electronic states ran on each final structure, and included magnetic ones. HSE06, PBEsol and LDA repeated the highest points and the end as single points on r²SCAN's structures, at 300, 300 and 300 eV. The structures were scaled by 0.998 for PBEsol and 0.992 for LDA, which brings the pure host to that functional's own volume. HSE06 took the coarser mesh, and its energies add r²SCAN's change from that to the finer one. There is no spin–orbit coupling, and no vibration or temperature. Neighbours are listed out to 2.88 Å, or to 1.22 times the nearest one's distance if that is more.", "known_errors": "The energy of slip hasn't been checked against measurements. Cells half as long again moved six curves' tops by 0.3% on average. A search on a wider grid, with about four times the points, found no lower unbroken path for any of 20 curves drawn at random. The effect of strain or of carriers hasn't been checked against measurements.", "geometry_r2SCAN": {"vector_in_the_printed_cells_ang": [1.925, 1.111, 0.0], "its_length_ang": 2.223, "gap_between_the_atomic_planes_ang": 0.786}, "straight_path": {"highest_energy_mJ_per_m2": {"r2SCAN": 1929, "HSE06": 2006, "PBEsol": 1780, "LDA": 1808}, "agreement": "The methods agree on the sign. They span 226, or 12% of their mean size.", "its_share_of_the_vector": 0.5, "steepest_slope_r2SCAN_GPa": 29.31, "curve_r2SCAN": {"share_of_the_vector": [0.1, 0.2, 0.3, 0.4, 0.5, 0.6, 0.7, 0.8, 0.9, 1.0], "energy_mJ_per_m2": [309, 933, 1471, 1810, 1929, 1816, 1494, 976, 368, 66.2], "restoring_stress_GPa": [24.51, 28.16, 19.98, 10.57, 0.05, -10.06, -19.16, -26.97, -24.07, 0.0], "expansion_along_the_normal_ang": [0.04, 0.12, 0.2, 0.25, 0.27, 0.25, 0.19, 0.12, 0.06, 0.04], "shortest_distance_across_the_plane_ang": ["Si–Si 2.28", "Si–Si 2.24", "Si–Si 2.23", "Si–Si 2.23", "Si–Si 2.23", "Si–Si 2.23", "Si–Si 2.23", "Si–Si 2.24", "Si–Si 2.28", "Si–Si 2.36"]}, "at_the_highest_point_r2SCAN": {"on_the_coarser_mesh_mJ_per_m2": 1932, "nearest_inequivalent_atoms": [{"element": "Si", "height_ang": -3.67, "neighbours_ang": "3 Si at 2.356, 1 Si at 2.362"}, {"element": "Si", "height_ang": -2.89, "neighbours_ang": "1 Si at 2.328, 3 Si at 2.356"}, {"element": "Si", "height_ang": -0.56, "neighbours_ang": "2 Si at 2.227, 1 Si at 2.328"}], "cell_ang": [[3.85, 0.0, 0.0], [1.925, 3.334, 0.0], [-0.962, 1.667, 22.271]], "atoms_ang": ["Si 1.925 1.111 0.237", "Si 1.925 1.111 2.596", "Si 3.850 2.223 3.380", "Si 3.850 2.223 5.742", "Si 1.925 3.334 6.523", "Si 1.925 3.334 8.851", "Si 2.887 1.667 9.971", "Si 2.887 1.667 12.299", "Si 0.962 2.778 13.080", "Si 0.962 2.778 15.442", "Si 2.887 3.890 16.226", "Si 2.887 3.890 18.585", "Si 2.887 1.667 19.367", "Si 2.887 1.667 21.726"]}}, "energy_at_the_straight_path's_end_mJ_per_m2": {"r2SCAN": 66.2, "HSE06": 63.1, "PBEsol": 46.2, "LDA": 48.4}, "perfect_crystal_r2SCAN": {"space_group": "Fd-3m (227)", "unstrained_cell_to_which_the_indices_refer": {"a_ang": 5.444, "b_ang": 5.444, "c_ang": 5.444, "alpha": 90.0, "beta": 90.0, "gamma": 90.0}, "bulk_modulus_at_fixed_shape_and_sites_GPa": 97, "unstrained_gap_eV": 0.77, "atoms": [{"element": "Si", "neighbours_ang": "4 Si at 2.358", "bader_charge_e": -0.02}]}, "run_times": ["r²SCAN relaxation of the perfect crystal, in the DFT code (2 atoms): 6 s on 8 vCPUs (AMD EPYC).", "a search of paths of slip on the learned potential PET-MAD (8 atoms): 19 s on 16 vCPUs (AMD EPYC).", "r²SCAN single points of the perfect crystal, in the DFT code (14 atoms): 40 s on 8 vCPUs (AMD EPYC).", "r²SCAN relaxations and single points along a slip, in the DFT code, 2 runs (14 atoms): 39 to 203 s each on 16 vCPUs (AMD EPYC).", "HSE06 single points on r²SCAN's structures, in the DFT code (14 atoms): 19 s on one H100.", "PBEsol search for the perfect crystal's volume, in the DFT code (2 atoms): 4 s on 8 vCPUs (AMD EPYC).", "PBEsol single points on r²SCAN's structures, in the DFT code (14 atoms): 36 s on 16 vCPUs (AMD EPYC).", "LDA search for the perfect crystal's volume, in the DFT code (2 atoms): 4 s on 8 vCPUs (AMD EPYC).", "LDA single points on r²SCAN's structures, in the DFT code (14 atoms): 26 s on 16 vCPUs (AMD EPYC)."]}